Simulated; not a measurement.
{"series": "Thermal ALD on Ru(10-15) from Ru(dmpd)2", "what_changes": "the co-reactant", "about": "These values are gathered from the members' own records, and the series may have further members that aren't given here. A pair of members is compared in the methods that have both. The methods disagree on it if two put it in opposite orders, each by more than any stated margin, and it's otherwise too close to tell if one is within that margin. Signs are counted likewise. A percentage is null where the mean size is within the margin. Agreement between methods doesn't show that they're right.", "quantities": [{"quantity": "the lowest temperature at which the film grows, limited or not, in K", "methods_and_checks": ["Our own mean-field simulations of thermal ALD on one face of the film, every 25 °C from 50 to 650 °C, with rate constants from plane-wave DFT: rev-vdW-DF2's structures and vibrations, and each functional's single points. Doses are 10 Pa of the precursor for 2 s and 100 Pa of each co-reactant for 10 s. optB88-vdW is close kin to rev-vdW-DF2, and RPBE has no dispersion, which can give a molecule a false barrier to landing. The model has only the film's own surface and buries free carbon only where a quantity says so, so it can miss the decomposition that ends a real window. It assumes that by-products never return, so that an uphill cycle can run, that a dose of Si or B limits itself, and that just one layer of a compound film can react in a cycle, and mixes freely. It also assumes that H and a co-reactant's own species don't crowd the precursor's, though in DFT's layers they do. Many windows rest on that, so a note gives rev-vdW-DF2's value with shared crowding where it differs. Each cycle has its own list of steps, whose choice can change a carbon-bearing precursor's growth hundreds of times, and decide whether there is any. A full layer can jam, since a step's products need their whole size in it, which can give a false lack of growth. Growth can be very sensitive to those sizes: making one residue 7% smaller cut one cycle's a hundredfold, and giving fragments that differ only in H their own sizes, in place of one, moved some onsets by over 200 K, in several functionals alike. Growth counts as the film's where it's near its composition, the precursor doesn't go on depositing with its residues, and no one foreign solid stays favoured, with over one atom a nm² of its foreign elements on the face, through all the doses (in unlimited growth, the precursor's) of the last cycle, or of most of the last ones where they swing. One usually is after some dose, so a real film may be impure. Growth doesn't count as self-limited where a longer dose of the precursor, or of a co-reactant with Al or Zn, was found to raise the deposit steeply, to several layers. All four functionals put every checked deposition from a halide, a carbonyl or RuO4 too far uphill, by about half of its enthalpy's mean size, so a lack of growth, or etching, may be false even where they agree. This model missed our pass mark against published processes (70% of each outcome right, and temperatures within 50 K, better than guessing their median and 75% in order). So did an earlier version, whose cases guided its changes. It ran at its own doses, on flat faces, and is fitted to no case, but wasn't built blind to any. Growth counted, self-limited or not, at any temperature that the paper tried, unless one foreign solid stayed favoured. The figures are rev-vdW-DF2's. Its new cases are too few for a pass. Of 6 processes that grew the metal, it grew it in 3, but all of those are just old cases with one more dose. In 6 that grew an oxide or a nitride, it grew no metal, but nothing else either. For 7 precursors, its temperatures of decomposition were a mean 219 K from the published ones (42% of the absolute temperature; +162 K with its sign), or 120 K (23%; +40 K) if their carbon can become graphite, against 85 K for guessing their median. Many of the published ones are only upper bounds, and one is disputed. On the old cases, which are no test of the changes, it grew the metal in 19 of the 24 that did (RPBE in 4, and rev-vdW-DF2 in 2 if every adsorbate crowds every other), and wrongly in 3 of the 11 that didn't. It was off by 78 K (16%; +58 K) in 18 lowest reported temperatures of growth, against 47 K for guessing, and by 267 K (50%; +255 K) in 8 of decomposition, or 126 K (24%; +37 K) with graphite, against 86 K. Temperatures outside 50 to 650 °C count as those ends, and without graphite 9 of the 15 precursors didn't decompose below 650 °C. Most of the processes that grew the metal burn the ligands of Ru, Rh or Ir, and none confirms the model's growth from a chloride, or of a silicide or an aluminide. The model also missed our pass mark on published processes for Co, Cu, Ni, Pt, W and four nitrides, with no silicide or aluminide among them. They were listed beforehand, but the model was then changed after runs on closely related cycles, and a few weren't calculated. In rev-vdW-DF2 it grew the metal in 13 of 15 that did (7 if every adsorbate crowds every other, and 4 in RPBE), though two of those were only a Cu precursor's own decomposition. The count stayed at 13 until more of nitrogen's steps were added, which made it 14, but that came after these results had been seen, so the gain is no test. It grew the metal in just 2 of 12 more that had been set aside as poorer tests. It grew a conducting nitride in 2 of 10 that did, and only from 450 °C. Of 28 that gave an oxide, another nitride or nothing, it wrongly grew the conductor in 11 (4 with that crowding), and nothing in 14. With O₂ or O₃ as the only co-reactant, all 12 processes of Co, Cu, Ni and W really gave oxides, but it gave the metal in 7. It was off by a mean 122 K (23% of the absolute temperature; +89 K with its sign) in 11 lowest reported temperatures of growth, most of all on the nitrides, against 79 K for guessing their median. In 11 temperatures of decomposition, many only bounds and none on Cu or Ni, it was off by 264 K (51%; +264 K), or 135 K (26%; +84 K) with graphite, against 66 K. Those figures count as 650 °C the 2 that didn't grow below that, and the 7 that didn't decompose (1 with graphite)."], "members": [{"member": "CH3OH", "note": "None up to 923 K in rev-vdW-DF2, r²SCAN+rVV10, optB88-vdW and RPBE. In the model all sites are alike, and each fragment and top has the best place that was found, so on this face every site can act as the step's edge, and the terraces have no paths of their own. As the precursor lands, a ligand already lets go of much of its hold on the metal, so its binding includes that, and its first barriers aren't those of the whole molecule. Whether a search finds such a form is partly chance, and can make similar precursors' binding differ by over 2 eV. The precursor's carbon has no sink in the model's main runs, so any that stays shuts the face, and limits the growth by assumption. A lack of deposition by the precursor alone, or a window's upper end, is therefore no sign that it's stable. In the other limit, if its carbon can also become graphite with no barrier, which may be too easy, the precursor alone first goes on depositing at 175 °C in rev-vdW-DF2. Only bare C atoms and chains become graphite, so any other fragments can jam the face, and delay that by over 100 K."}, {"member": "H2", "note": "None up to 923 K in rev-vdW-DF2, r²SCAN+rVV10 and RPBE. Perhaps lower in optB88-vdW. The cycles already deposit from 498 K in rev-vdW-DF2 (solid C) and 523 K in r²SCAN+rVV10 (solid C), and only the favouring of that solid keeps this from counting. How much of it would form wasn't calculated. In the model all sites are alike, and each fragment and top has the best place that was found, so on this face every site can act as the step's edge, and the terraces have no paths of their own. As the precursor lands, a ligand already lets go of much of its hold on the metal, so its binding includes that, and its first barriers aren't those of the whole molecule. Whether a search finds such a form is partly chance, and can make similar precursors' binding differ by over 2 eV. The precursor's carbon has no sink in the model's main runs, so any that stays shuts the face, and limits the growth by assumption. A lack of deposition by the precursor alone, or a window's upper end, is therefore no sign that it's stable. In the other limit, if its carbon can also become graphite with no barrier, which may be too easy, the precursor alone first goes on depositing at 175 °C in rev-vdW-DF2. Only bare C atoms and chains become graphite, so any other fragments can jam the face, and delay that by over 100 K. ", "optB88-vdW": 323.0}, {"member": "H2O", "note": "With shared crowding, 623 K. At 300 °C rev-vdW-DF2 favours solid C after Ru(dmpd)2, by 0.64 eV an atom; and RuO2 after H2O, by 0.13 eV an atom. The model keeps such atoms on top, for another dose to remove, so a real film may be less pure, or that solid. In the model all sites are alike, and each fragment and top has the best place that was found, so on this face every site can act as the step's edge, and the terraces have no paths of their own. As the precursor lands, a ligand already lets go of much of its hold on the metal, so its binding includes that, and its first barriers aren't those of the whole molecule. Whether a search finds such a form is partly chance, and can make similar precursors' binding differ by over 2 eV. The precursor's carbon has no sink in the model's main runs, so any that stays shuts the face, and limits the growth by assumption. A lack of deposition by the precursor alone, or a window's upper end, is therefore no sign that it's stable. In the other limit, if its carbon can also become graphite with no barrier, which may be too easy, the precursor alone first goes on depositing at 175 °C in rev-vdW-DF2. Only bare C atoms and chains become graphite, so any other fragments can jam the face, and delay that by over 100 K.", "rev-vdW-DF2": 473.0, "r²SCAN+rVV10": 498.0, "optB88-vdW": 448.0, "RPBE": 598.0}, {"member": "HCOOH", "note": "With shared crowding, 648 K. At 325 °C rev-vdW-DF2 favours solid C after Ru(dmpd)2, by 0.57 eV an atom. The model keeps such atoms on top, for another dose to remove, so a real film may be less pure, or that solid. In the model all sites are alike, and each fragment and top has the best place that was found, so on this face every site can act as the step's edge, and the terraces have no paths of their own. As the precursor lands, a ligand already lets go of much of its hold on the metal, so its binding includes that, and its first barriers aren't those of the whole molecule. Whether a search finds such a form is partly chance, and can make similar precursors' binding differ by over 2 eV. The precursor's carbon has no sink in the model's main runs, so any that stays shuts the face, and limits the growth by assumption. A lack of deposition by the precursor alone, or a window's upper end, is therefore no sign that it's stable. In the other limit, if its carbon can also become graphite with no barrier, which may be too easy, the precursor alone first goes on depositing at 175 °C in rev-vdW-DF2. Only bare C atoms and chains become graphite, so any other fragments can jam the face, and delay that by over 100 K. At 375 °C in RPBE, where no growth is given, Ru starts to deposit within 200 more cycles, though perhaps not as the pure film. A functional was run so long at one temperature at most, so growth may start late at others too.", "rev-vdW-DF2": 498.0, "r²SCAN+rVV10": 548.0, "optB88-vdW": 473.0, "RPBE": 673.0}, {"member": "N2H4", "note": "With shared crowding, 773 K. The cycles already deposit from 698 K in r²SCAN+rVV10 (solid C) and 323 K in optB88-vdW (solid C), and only the favouring of that solid keeps this from counting. How much of it would form wasn't calculated. At 425 °C rev-vdW-DF2 favours solid C after Ru(dmpd)2, by 0.42 eV an atom. The model keeps such atoms on top, for another dose to remove, so a real film may be less pure, or that solid. In the model all sites are alike, and each fragment and top has the best place that was found, so on this face every site can act as the step's edge, and the terraces have no paths of their own. As the precursor lands, a ligand already lets go of much of its hold on the metal, so its binding includes that, and its first barriers aren't those of the whole molecule. Whether a search finds such a form is partly chance, and can make similar precursors' binding differ by over 2 eV. The precursor's carbon has no sink in the model's main runs, so any that stays shuts the face, and limits the growth by assumption. A lack of deposition by the precursor alone, or a window's upper end, is therefore no sign that it's stable. In the other limit, if its carbon can also become graphite with no barrier, which may be too easy, the precursor alone first goes on depositing at 175 °C in rev-vdW-DF2. Only bare C atoms and chains become graphite, so any other fragments can jam the face, and delay that by over 100 K. ", "rev-vdW-DF2": 698.0, "r²SCAN+rVV10": 723.0, "optB88-vdW": 698.0, "RPBE": 698.0}, {"member": "NH3", "note": "With shared crowding, 898 K. The cycles already deposit from 748 K in rev-vdW-DF2 (solid C) and 323 K in optB88-vdW (solid C), and only the favouring of that solid keeps this from counting. How much of it would form wasn't calculated. In the model all sites are alike, and each fragment and top has the best place that was found, so on this face every site can act as the step's edge, and the terraces have no paths of their own. As the precursor lands, a ligand already lets go of much of its hold on the metal, so its binding includes that, and its first barriers aren't those of the whole molecule. Whether a search finds such a form is partly chance, and can make similar precursors' binding differ by over 2 eV. The precursor's carbon has no sink in the model's main runs, so any that stays shuts the face, and limits the growth by assumption. A lack of deposition by the precursor alone, or a window's upper end, is therefore no sign that it's stable. In the other limit, if its carbon can also become graphite with no barrier, which may be too easy, the precursor alone first goes on depositing at 175 °C in rev-vdW-DF2. Only bare C atoms and chains become graphite, so any other fragments can jam the face, and delay that by over 100 K. ", "rev-vdW-DF2": 773.0, "r²SCAN+rVV10": 773.0, "optB88-vdW": 748.0, "RPBE": 698.0}, {"member": "O2", "note": "With shared crowding, none. The cycles already deposit from 423 K in rev-vdW-DF2 (solid RuO2), 448 K in r²SCAN+rVV10 (solid RuO2) and 448 K in optB88-vdW (solid RuO2), and only the favouring of that solid keeps this from counting. How much of it would form wasn't calculated. At 300 °C rev-vdW-DF2 favours solid C after Ru(dmpd)2, by 0.64 eV an atom; and RuO2 after O2, by 0.68 eV an atom. The model keeps such atoms on top, for another dose to remove, so a real film may be less pure, or that solid. In the model all sites are alike, and each fragment and top has the best place that was found, so on this face every site can act as the step's edge, and the terraces have no paths of their own. As the precursor lands, a ligand already lets go of much of its hold on the metal, so its binding includes that, and its first barriers aren't those of the whole molecule. Whether a search finds such a form is partly chance, and can make similar precursors' binding differ by over 2 eV. The precursor's carbon has no sink in the model's main runs, so any that stays shuts the face, and limits the growth by assumption. A lack of deposition by the precursor alone, or a window's upper end, is therefore no sign that it's stable. In the other limit, if its carbon can also become graphite with no barrier, which may be too easy, the precursor alone first goes on depositing at 175 °C in rev-vdW-DF2. Only bare C atoms and chains become graphite, so any other fragments can jam the face, and delay that by over 100 K. RuO2 or RuO3 leaves as fast as its vapour pressure in the model allows at 550 to 650 °C in rev-vdW-DF2; 600 to 650 °C in r²SCAN+rVV10; 525 to 650 °C in optB88-vdW; 400 to 575 °C in RPBE. That rate is an upper bound, and the pressure can be several powers of ten off, so any etching, onset or end of growth there is unsure. Up to 400 °C the film is etched as RuO4 in only some functionals (250 to 400 °C in RPBE), so that may be their error. Near or below the simulated amounts of O*, DFT's layers rebuild the face or react, so their saturation is unsure, and a real face may go on reacting.", "rev-vdW-DF2": 448.0, "r²SCAN+rVV10": 473.0, "optB88-vdW": 523.0, "RPBE": 423.0}, {"member": "O2 and then H2", "note": "Perhaps lower in r²SCAN+rVV10 and optB88-vdW. With shared crowding, 473 K. At 250 °C rev-vdW-DF2 favours solid C after Ru(dmpd)2, by 0.74 eV an atom; and RuO2 after O2, by 0.72 eV an atom. The model keeps such atoms on top, for another dose to remove, so a real film may be less pure, or that solid. In the model all sites are alike, and each fragment and top has the best place that was found, so on this face every site can act as the step's edge, and the terraces have no paths of their own. As the precursor lands, a ligand already lets go of much of its hold on the metal, so its binding includes that, and its first barriers aren't those of the whole molecule. Whether a search finds such a form is partly chance, and can make similar precursors' binding differ by over 2 eV. The precursor's carbon has no sink in the model's main runs, so any that stays shuts the face, and limits the growth by assumption. A lack of deposition by the precursor alone, or a window's upper end, is therefore no sign that it's stable. In the other limit, if its carbon can also become graphite with no barrier, which may be too easy, the precursor alone first goes on depositing at 175 °C in rev-vdW-DF2. Only bare C atoms and chains become graphite, so any other fragments can jam the face, and delay that by over 100 K. RuO2 or RuO3 leaves as fast as its vapour pressure in the model allows at 550 to 650 °C in rev-vdW-DF2; 600 to 650 °C in r²SCAN+rVV10; 525 to 650 °C in optB88-vdW; 400 to 575 °C in RPBE. That rate is an upper bound, and the pressure can be several powers of ten off, so any etching, onset or end of growth there is unsure. Up to 400 °C the film is etched as RuO4 in only some functionals (250 to 400 °C in RPBE), so that may be their error.", "rev-vdW-DF2": 373.0, "r²SCAN+rVV10": 323.0, "optB88-vdW": 323.0, "RPBE": 398.0}, {"member": "O3", "note": "With shared crowding, none. The cycles already deposit from 423 K in rev-vdW-DF2 (solid RuO2), 448 K in r²SCAN+rVV10 (solid RuO2) and 448 K in optB88-vdW (solid RuO2), and only the favouring of that solid keeps this from counting. How much of it would form wasn't calculated. At 300 °C rev-vdW-DF2 favours solid C after Ru(dmpd)2, by 0.64 eV an atom; and RuO2 after O3, by 0.68 eV an atom. The model keeps such atoms on top, for another dose to remove, so a real film may be less pure, or that solid. In the model all sites are alike, and each fragment and top has the best place that was found, so on this face every site can act as the step's edge, and the terraces have no paths of their own. As the precursor lands, a ligand already lets go of much of its hold on the metal, so its binding includes that, and its first barriers aren't those of the whole molecule. Whether a search finds such a form is partly chance, and can make similar precursors' binding differ by over 2 eV. The precursor's carbon has no sink in the model's main runs, so any that stays shuts the face, and limits the growth by assumption. A lack of deposition by the precursor alone, or a window's upper end, is therefore no sign that it's stable. In the other limit, if its carbon can also become graphite with no barrier, which may be too easy, the precursor alone first goes on depositing at 175 °C in rev-vdW-DF2. Only bare C atoms and chains become graphite, so any other fragments can jam the face, and delay that by over 100 K. RuO2 or RuO3 leaves as fast as its vapour pressure in the model allows at 550 to 650 °C in rev-vdW-DF2; 600 to 650 °C in r²SCAN+rVV10; 525 to 650 °C in optB88-vdW; 400 to 600 °C in RPBE. That rate is an upper bound, and the pressure can be several powers of ten off, so any etching, onset or end of growth there is unsure. Up to 400 °C the film is etched as RuO4 in only some functionals (275 to 400 °C in RPBE), so that may be their error. Near or below the simulated amounts of O*, DFT's layers rebuild the face or react, so their saturation is unsure, and a real face may go on reacting.", "rev-vdW-DF2": 448.0, "r²SCAN+rVV10": 473.0, "optB88-vdW": 523.0, "RPBE": 423.0}, {"member": "O3 and then H2", "note": "Perhaps lower in r²SCAN+rVV10 and optB88-vdW. With shared crowding, 473 K. At 250 °C rev-vdW-DF2 favours solid C after Ru(dmpd)2, by 0.74 eV an atom; and RuO2 after O3, by 0.72 eV an atom. The model keeps such atoms on top, for another dose to remove, so a real film may be less pure, or that solid. In the model all sites are alike, and each fragment and top has the best place that was found, so on this face every site can act as the step's edge, and the terraces have no paths of their own. As the precursor lands, a ligand already lets go of much of its hold on the metal, so its binding includes that, and its first barriers aren't those of the whole molecule. Whether a search finds such a form is partly chance, and can make similar precursors' binding differ by over 2 eV. The precursor's carbon has no sink in the model's main runs, so any that stays shuts the face, and limits the growth by assumption. A lack of deposition by the precursor alone, or a window's upper end, is therefore no sign that it's stable. In the other limit, if its carbon can also become graphite with no barrier, which may be too easy, the precursor alone first goes on depositing at 175 °C in rev-vdW-DF2. Only bare C atoms and chains become graphite, so any other fragments can jam the face, and delay that by over 100 K. RuO2 or RuO3 leaves as fast as its vapour pressure in the model allows at 550 to 650 °C in rev-vdW-DF2; 600 to 650 °C in r²SCAN+rVV10; 525 to 650 °C in optB88-vdW; 400 to 600 °C in RPBE. That rate is an upper bound, and the pressure can be several powers of ten off, so any etching, onset or end of growth there is unsure. Up to 400 °C the film is etched as RuO4 in only some functionals (250 to 400 °C in RPBE), so that may be their error.", "rev-vdW-DF2": 373.0, "r²SCAN+rVV10": 323.0, "optB88-vdW": 323.0, "RPBE": 398.0}], "agreement": {"margin": 25.0, "all methods but RPBE": {"on_each_member's_sign": {"agree": 8, "disagree": 0}, "on_each_pair's_order": {"agree": 21, "disagree": 2, "too_close_to_tell": 5}}, "all methods": {"on_each_member's_sign": {"agree": 8, "disagree": 0}, "on_each_pair's_order": {"agree": 14, "disagree": 4, "too_close_to_tell": 10}}, "rev-vdW-DF2 against optB88-vdW": {"on_each_member's_sign": {"agree": 8, "disagree": 0}, "on_each_pair's_order": {"agree": 21, "disagree": 2, "too_close_to_tell": 5}, "mean_difference": 3.12, "mean_absolute_difference_as_percent_of_the_mean_size": 8.0, "mean_absolute_difference_in_changes_between_members_as_percent_of_their_mean_size": 30.7}, "r²SCAN+rVV10 against optB88-vdW": {"on_each_member's_sign": {"agree": 8, "disagree": 0}, "on_each_pair's_order": {"agree": 21, "disagree": 2, "too_close_to_tell": 5}, "mean_difference": 9.38, "mean_absolute_difference_as_percent_of_the_mean_size": 6.8, "mean_absolute_difference_in_changes_between_members_as_percent_of_their_mean_size": 28.8}, "RPBE against optB88-vdW": {"on_each_member's_sign": {"agree": 8, "disagree": 0}, "on_each_pair's_order": {"agree": 14, "disagree": 4, "too_close_to_tell": 10}, "mean_difference": 31.2, "mean_absolute_difference_as_percent_of_the_mean_size": 18.5, "mean_absolute_difference_in_changes_between_members_as_percent_of_their_mean_size": 74.1}}}, {"quantity": "the width of the film's window of self-limited growth up to 400 °C, in K (25 for each temperature in it)", "methods_and_checks": ["Our own mean-field simulations of thermal ALD on one face of the film, every 25 °C from 50 to 650 °C, with rate constants from plane-wave DFT: rev-vdW-DF2's structures and vibrations, and each functional's single points. Doses are 10 Pa of the precursor for 2 s and 100 Pa of each co-reactant for 10 s. optB88-vdW is close kin to rev-vdW-DF2, and RPBE has no dispersion, which can give a molecule a false barrier to landing. The model has only the film's own surface and buries free carbon only where a quantity says so, so it can miss the decomposition that ends a real window. It assumes that by-products never return, so that an uphill cycle can run, that a dose of Si or B limits itself, and that just one layer of a compound film can react in a cycle, and mixes freely. It also assumes that H and a co-reactant's own species don't crowd the precursor's, though in DFT's layers they do. Many windows rest on that, so a note gives rev-vdW-DF2's value with shared crowding where it differs. Each cycle has its own list of steps, whose choice can change a carbon-bearing precursor's growth hundreds of times, and decide whether there is any. A full layer can jam, since a step's products need their whole size in it, which can give a false lack of growth. Growth can be very sensitive to those sizes: making one residue 7% smaller cut one cycle's a hundredfold, and giving fragments that differ only in H their own sizes, in place of one, moved some onsets by over 200 K, in several functionals alike. Growth counts as the film's where it's near its composition, the precursor doesn't go on depositing with its residues, and no one foreign solid stays favoured, with over one atom a nm² of its foreign elements on the face, through all the doses (in unlimited growth, the precursor's) of the last cycle, or of most of the last ones where they swing. One usually is after some dose, so a real film may be impure. Growth doesn't count as self-limited where a longer dose of the precursor, or of a co-reactant with Al or Zn, was found to raise the deposit steeply, to several layers. All four functionals put every checked deposition from a halide, a carbonyl or RuO4 too far uphill, by about half of its enthalpy's mean size, so a lack of growth, or etching, may be false even where they agree. This model missed our pass mark against published processes (70% of each outcome right, and temperatures within 50 K, better than guessing their median and 75% in order). So did an earlier version, whose cases guided its changes. It ran at its own doses, on flat faces, and is fitted to no case, but wasn't built blind to any. Growth counted, self-limited or not, at any temperature that the paper tried, unless one foreign solid stayed favoured. The figures are rev-vdW-DF2's. Its new cases are too few for a pass. Of 6 processes that grew the metal, it grew it in 3, but all of those are just old cases with one more dose. In 6 that grew an oxide or a nitride, it grew no metal, but nothing else either. For 7 precursors, its temperatures of decomposition were a mean 219 K from the published ones (42% of the absolute temperature; +162 K with its sign), or 120 K (23%; +40 K) if their carbon can become graphite, against 85 K for guessing their median. Many of the published ones are only upper bounds, and one is disputed. On the old cases, which are no test of the changes, it grew the metal in 19 of the 24 that did (RPBE in 4, and rev-vdW-DF2 in 2 if every adsorbate crowds every other), and wrongly in 3 of the 11 that didn't. It was off by 78 K (16%; +58 K) in 18 lowest reported temperatures of growth, against 47 K for guessing, and by 267 K (50%; +255 K) in 8 of decomposition, or 126 K (24%; +37 K) with graphite, against 86 K. Temperatures outside 50 to 650 °C count as those ends, and without graphite 9 of the 15 precursors didn't decompose below 650 °C. Most of the processes that grew the metal burn the ligands of Ru, Rh or Ir, and none confirms the model's growth from a chloride, or of a silicide or an aluminide. The model also missed our pass mark on published processes for Co, Cu, Ni, Pt, W and four nitrides, with no silicide or aluminide among them. They were listed beforehand, but the model was then changed after runs on closely related cycles, and a few weren't calculated. In rev-vdW-DF2 it grew the metal in 13 of 15 that did (7 if every adsorbate crowds every other, and 4 in RPBE), though two of those were only a Cu precursor's own decomposition. The count stayed at 13 until more of nitrogen's steps were added, which made it 14, but that came after these results had been seen, so the gain is no test. It grew the metal in just 2 of 12 more that had been set aside as poorer tests. It grew a conducting nitride in 2 of 10 that did, and only from 450 °C. Of 28 that gave an oxide, another nitride or nothing, it wrongly grew the conductor in 11 (4 with that crowding), and nothing in 14. With O₂ or O₃ as the only co-reactant, all 12 processes of Co, Cu, Ni and W really gave oxides, but it gave the metal in 7. It was off by a mean 122 K (23% of the absolute temperature; +89 K with its sign) in 11 lowest reported temperatures of growth, most of all on the nitrides, against 79 K for guessing their median. In 11 temperatures of decomposition, many only bounds and none on Cu or Ni, it was off by 264 K (51%; +264 K), or 135 K (26%; +84 K) with graphite, against 66 K. Those figures count as 650 °C the 2 that didn't grow below that, and the 7 that didn't decompose (1 with graphite)."], "members": [{"member": "CH3OH", "note": "In the model all sites are alike, and each fragment and top has the best place that was found, so on this face every site can act as the step's edge, and the terraces have no paths of their own. As the precursor lands, a ligand already lets go of much of its hold on the metal, so its binding includes that, and its first barriers aren't those of the whole molecule. Whether a search finds such a form is partly chance, and can make similar precursors' binding differ by over 2 eV. The precursor's carbon has no sink in the model's main runs, so any that stays shuts the face, and limits the growth by assumption. A lack of deposition by the precursor alone, or a window's upper end, is therefore no sign that it's stable. In the other limit, if its carbon can also become graphite with no barrier, which may be too easy, the precursor alone first goes on depositing at 175 °C in rev-vdW-DF2. Only bare C atoms and chains become graphite, so any other fragments can jam the face, and delay that by over 100 K.", "rev-vdW-DF2": 0.0, "r²SCAN+rVV10": 0.0, "optB88-vdW": 0.0, "RPBE": 0.0}, {"member": "H2", "note": "In the model all sites are alike, and each fragment and top has the best place that was found, so on this face every site can act as the step's edge, and the terraces have no paths of their own. As the precursor lands, a ligand already lets go of much of its hold on the metal, so its binding includes that, and its first barriers aren't those of the whole molecule. Whether a search finds such a form is partly chance, and can make similar precursors' binding differ by over 2 eV. The precursor's carbon has no sink in the model's main runs, so any that stays shuts the face, and limits the growth by assumption. A lack of deposition by the precursor alone, or a window's upper end, is therefore no sign that it's stable. In the other limit, if its carbon can also become graphite with no barrier, which may be too easy, the precursor alone first goes on depositing at 175 °C in rev-vdW-DF2. Only bare C atoms and chains become graphite, so any other fragments can jam the face, and delay that by over 100 K. ", "rev-vdW-DF2": 0.0, "r²SCAN+rVV10": 0.0, "optB88-vdW": 25.0, "RPBE": 0.0}, {"member": "H2O", "note": "With shared crowding, 25 K. The precursor's own deposition leaves 0 K of rev-vdW-DF2's window if its carbon can also become graphite with no barrier. At 300 °C rev-vdW-DF2 favours solid C after Ru(dmpd)2, by 0.64 eV an atom; and RuO2 after H2O, by 0.13 eV an atom. The model keeps such atoms on top, for another dose to remove, so a real film may be less pure, or that solid. In the model all sites are alike, and each fragment and top has the best place that was found, so on this face every site can act as the step's edge, and the terraces have no paths of their own. As the precursor lands, a ligand already lets go of much of its hold on the metal, so its binding includes that, and its first barriers aren't those of the whole molecule. Whether a search finds such a form is partly chance, and can make similar precursors' binding differ by over 2 eV. The precursor's carbon has no sink in the model's main runs, so any that stays shuts the face, and limits the growth by assumption. A lack of deposition by the precursor alone, or a window's upper end, is therefore no sign that it's stable. In the other limit, if its carbon can also become graphite with no barrier, which may be too easy, the precursor alone first goes on depositing at 175 °C in rev-vdW-DF2. Only bare C atoms and chains become graphite, so any other fragments can jam the face, and delay that by over 100 K.", "rev-vdW-DF2": 225.0, "r²SCAN+rVV10": 200.0, "optB88-vdW": 250.0, "RPBE": 100.0}, {"member": "HCOOH", "note": "With shared crowding, 50 K. The precursor's own deposition leaves 0 K of rev-vdW-DF2's window if its carbon can also become graphite with no barrier. At 325 °C rev-vdW-DF2 favours solid C after Ru(dmpd)2, by 0.57 eV an atom. The model keeps such atoms on top, for another dose to remove, so a real film may be less pure, or that solid. In the model all sites are alike, and each fragment and top has the best place that was found, so on this face every site can act as the step's edge, and the terraces have no paths of their own. As the precursor lands, a ligand already lets go of much of its hold on the metal, so its binding includes that, and its first barriers aren't those of the whole molecule. Whether a search finds such a form is partly chance, and can make similar precursors' binding differ by over 2 eV. The precursor's carbon has no sink in the model's main runs, so any that stays shuts the face, and limits the growth by assumption. A lack of deposition by the precursor alone, or a window's upper end, is therefore no sign that it's stable. In the other limit, if its carbon can also become graphite with no barrier, which may be too easy, the precursor alone first goes on depositing at 175 °C in rev-vdW-DF2. Only bare C atoms and chains become graphite, so any other fragments can jam the face, and delay that by over 100 K. At 375 °C in RPBE, where no growth is given, Ru starts to deposit within 200 more cycles, though perhaps not as the pure film. A functional was run so long at one temperature at most, so growth may start late at others too.", "rev-vdW-DF2": 200.0, "r²SCAN+rVV10": 150.0, "optB88-vdW": 225.0, "RPBE": 25.0}, {"member": "N2H4", "note": "In the model all sites are alike, and each fragment and top has the best place that was found, so on this face every site can act as the step's edge, and the terraces have no paths of their own. As the precursor lands, a ligand already lets go of much of its hold on the metal, so its binding includes that, and its first barriers aren't those of the whole molecule. Whether a search finds such a form is partly chance, and can make similar precursors' binding differ by over 2 eV. The precursor's carbon has no sink in the model's main runs, so any that stays shuts the face, and limits the growth by assumption. A lack of deposition by the precursor alone, or a window's upper end, is therefore no sign that it's stable. In the other limit, if its carbon can also become graphite with no barrier, which may be too easy, the precursor alone first goes on depositing at 175 °C in rev-vdW-DF2. Only bare C atoms and chains become graphite, so any other fragments can jam the face, and delay that by over 100 K. ", "rev-vdW-DF2": 0.0, "r²SCAN+rVV10": 0.0, "optB88-vdW": 0.0, "RPBE": 0.0}, {"member": "NH3", "note": "In the model all sites are alike, and each fragment and top has the best place that was found, so on this face every site can act as the step's edge, and the terraces have no paths of their own. As the precursor lands, a ligand already lets go of much of its hold on the metal, so its binding includes that, and its first barriers aren't those of the whole molecule. Whether a search finds such a form is partly chance, and can make similar precursors' binding differ by over 2 eV. The precursor's carbon has no sink in the model's main runs, so any that stays shuts the face, and limits the growth by assumption. A lack of deposition by the precursor alone, or a window's upper end, is therefore no sign that it's stable. In the other limit, if its carbon can also become graphite with no barrier, which may be too easy, the precursor alone first goes on depositing at 175 °C in rev-vdW-DF2. Only bare C atoms and chains become graphite, so any other fragments can jam the face, and delay that by over 100 K. ", "rev-vdW-DF2": 0.0, "r²SCAN+rVV10": 0.0, "optB88-vdW": 0.0, "RPBE": 0.0}, {"member": "O2", "note": "With shared crowding, 0 K. The precursor's own deposition leaves 0 K of rev-vdW-DF2's window if its carbon can also become graphite with no barrier. At 300 °C rev-vdW-DF2 favours solid C after Ru(dmpd)2, by 0.64 eV an atom; and RuO2 after O2, by 0.68 eV an atom. The model keeps such atoms on top, for another dose to remove, so a real film may be less pure, or that solid. In the model all sites are alike, and each fragment and top has the best place that was found, so on this face every site can act as the step's edge, and the terraces have no paths of their own. As the precursor lands, a ligand already lets go of much of its hold on the metal, so its binding includes that, and its first barriers aren't those of the whole molecule. Whether a search finds such a form is partly chance, and can make similar precursors' binding differ by over 2 eV. The precursor's carbon has no sink in the model's main runs, so any that stays shuts the face, and limits the growth by assumption. A lack of deposition by the precursor alone, or a window's upper end, is therefore no sign that it's stable. In the other limit, if its carbon can also become graphite with no barrier, which may be too easy, the precursor alone first goes on depositing at 175 °C in rev-vdW-DF2. Only bare C atoms and chains become graphite, so any other fragments can jam the face, and delay that by over 100 K. RuO2 or RuO3 leaves as fast as its vapour pressure in the model allows at 550 to 650 °C in rev-vdW-DF2; 600 to 650 °C in r²SCAN+rVV10; 525 to 650 °C in optB88-vdW; 400 to 575 °C in RPBE. That rate is an upper bound, and the pressure can be several powers of ten off, so any etching, onset or end of growth there is unsure. Up to 400 °C the film is etched as RuO4 in only some functionals (250 to 400 °C in RPBE), so that may be their error. Near or below the simulated amounts of O*, DFT's layers rebuild the face or react, so their saturation is unsure, and a real face may go on reacting.", "rev-vdW-DF2": 250.0, "r²SCAN+rVV10": 225.0, "optB88-vdW": 175.0, "RPBE": 100.0}, {"member": "O2 and then H2", "note": "With shared crowding, 200 K. The precursor's own deposition leaves 100 K of rev-vdW-DF2's window if its carbon can also become graphite with no barrier. At 250 °C rev-vdW-DF2 favours solid C after Ru(dmpd)2, by 0.74 eV an atom; and RuO2 after O2, by 0.72 eV an atom. The model keeps such atoms on top, for another dose to remove, so a real film may be less pure, or that solid. In the model all sites are alike, and each fragment and top has the best place that was found, so on this face every site can act as the step's edge, and the terraces have no paths of their own. As the precursor lands, a ligand already lets go of much of its hold on the metal, so its binding includes that, and its first barriers aren't those of the whole molecule. Whether a search finds such a form is partly chance, and can make similar precursors' binding differ by over 2 eV. The precursor's carbon has no sink in the model's main runs, so any that stays shuts the face, and limits the growth by assumption. A lack of deposition by the precursor alone, or a window's upper end, is therefore no sign that it's stable. In the other limit, if its carbon can also become graphite with no barrier, which may be too easy, the precursor alone first goes on depositing at 175 °C in rev-vdW-DF2. Only bare C atoms and chains become graphite, so any other fragments can jam the face, and delay that by over 100 K. RuO2 or RuO3 leaves as fast as its vapour pressure in the model allows at 550 to 650 °C in rev-vdW-DF2; 600 to 650 °C in r²SCAN+rVV10; 525 to 650 °C in optB88-vdW; 400 to 575 °C in RPBE. That rate is an upper bound, and the pressure can be several powers of ten off, so any etching, onset or end of growth there is unsure. Up to 400 °C the film is etched as RuO4 in only some functionals (250 to 400 °C in RPBE), so that may be their error.", "rev-vdW-DF2": 325.0, "r²SCAN+rVV10": 325.0, "optB88-vdW": 325.0, "RPBE": 125.0}, {"member": "O3", "note": "With shared crowding, 0 K. The precursor's own deposition leaves 0 K of rev-vdW-DF2's window if its carbon can also become graphite with no barrier. At 300 °C rev-vdW-DF2 favours solid C after Ru(dmpd)2, by 0.64 eV an atom; and RuO2 after O3, by 0.68 eV an atom. The model keeps such atoms on top, for another dose to remove, so a real film may be less pure, or that solid. In the model all sites are alike, and each fragment and top has the best place that was found, so on this face every site can act as the step's edge, and the terraces have no paths of their own. As the precursor lands, a ligand already lets go of much of its hold on the metal, so its binding includes that, and its first barriers aren't those of the whole molecule. Whether a search finds such a form is partly chance, and can make similar precursors' binding differ by over 2 eV. The precursor's carbon has no sink in the model's main runs, so any that stays shuts the face, and limits the growth by assumption. A lack of deposition by the precursor alone, or a window's upper end, is therefore no sign that it's stable. In the other limit, if its carbon can also become graphite with no barrier, which may be too easy, the precursor alone first goes on depositing at 175 °C in rev-vdW-DF2. Only bare C atoms and chains become graphite, so any other fragments can jam the face, and delay that by over 100 K. RuO2 or RuO3 leaves as fast as its vapour pressure in the model allows at 550 to 650 °C in rev-vdW-DF2; 600 to 650 °C in r²SCAN+rVV10; 525 to 650 °C in optB88-vdW; 400 to 600 °C in RPBE. That rate is an upper bound, and the pressure can be several powers of ten off, so any etching, onset or end of growth there is unsure. Up to 400 °C the film is etched as RuO4 in only some functionals (275 to 400 °C in RPBE), so that may be their error. Near or below the simulated amounts of O*, DFT's layers rebuild the face or react, so their saturation is unsure, and a real face may go on reacting.", "rev-vdW-DF2": 250.0, "r²SCAN+rVV10": 225.0, "optB88-vdW": 175.0, "RPBE": 100.0}, {"member": "O3 and then H2", "note": "With shared crowding, 200 K. The precursor's own deposition leaves 100 K of rev-vdW-DF2's window if its carbon can also become graphite with no barrier. At 250 °C rev-vdW-DF2 favours solid C after Ru(dmpd)2, by 0.74 eV an atom; and RuO2 after O3, by 0.72 eV an atom. The model keeps such atoms on top, for another dose to remove, so a real film may be less pure, or that solid. In the model all sites are alike, and each fragment and top has the best place that was found, so on this face every site can act as the step's edge, and the terraces have no paths of their own. As the precursor lands, a ligand already lets go of much of its hold on the metal, so its binding includes that, and its first barriers aren't those of the whole molecule. Whether a search finds such a form is partly chance, and can make similar precursors' binding differ by over 2 eV. The precursor's carbon has no sink in the model's main runs, so any that stays shuts the face, and limits the growth by assumption. A lack of deposition by the precursor alone, or a window's upper end, is therefore no sign that it's stable. In the other limit, if its carbon can also become graphite with no barrier, which may be too easy, the precursor alone first goes on depositing at 175 °C in rev-vdW-DF2. Only bare C atoms and chains become graphite, so any other fragments can jam the face, and delay that by over 100 K. RuO2 or RuO3 leaves as fast as its vapour pressure in the model allows at 550 to 650 °C in rev-vdW-DF2; 600 to 650 °C in r²SCAN+rVV10; 525 to 650 °C in optB88-vdW; 400 to 600 °C in RPBE. That rate is an upper bound, and the pressure can be several powers of ten off, so any etching, onset or end of growth there is unsure. Up to 400 °C the film is etched as RuO4 in only some functionals (250 to 400 °C in RPBE), so that may be their error.", "rev-vdW-DF2": 325.0, "r²SCAN+rVV10": 325.0, "optB88-vdW": 325.0, "RPBE": 125.0}], "agreement": {"margin": 25.0, "all methods but RPBE": {"on_each_member's_sign": {"agree": 6, "disagree": 0, "too_close_to_tell": 4}, "on_each_pair's_order": {"agree": 32, "disagree": 2, "too_close_to_tell": 11}}, "all methods": {"on_each_member's_sign": {"agree": 5, "disagree": 0, "too_close_to_tell": 5}, "on_each_pair's_order": {"agree": 22, "disagree": 2, "too_close_to_tell": 21}}, "r²SCAN+rVV10 against rev-vdW-DF2": {"on_each_member's_sign": {"agree": 6, "disagree": 0, "too_close_to_tell": 4}, "on_each_pair's_order": {"agree": 34, "disagree": 0, "too_close_to_tell": 11}, "mean_difference": -12.5, "mean_absolute_difference_as_percent_of_the_mean_size": 7.9, "mean_absolute_difference_in_changes_between_members_as_percent_of_their_mean_size": 11.4}, "optB88-vdW against rev-vdW-DF2": {"on_each_member's_sign": {"agree": 6, "disagree": 0, "too_close_to_tell": 4}, "on_each_pair's_order": {"agree": 32, "disagree": 2, "too_close_to_tell": 11}, "mean_difference": -7.5, "mean_absolute_difference_as_percent_of_the_mean_size": 14.3, "mean_absolute_difference_in_changes_between_members_as_percent_of_their_mean_size": 23.9}, "RPBE against rev-vdW-DF2": {"on_each_member's_sign": {"agree": 5, "disagree": 0, "too_close_to_tell": 5}, "on_each_pair's_order": {"agree": 24, "disagree": 0, "too_close_to_tell": 21}, "mean_difference": -100.0, "mean_absolute_difference_as_percent_of_the_mean_size": 63.5, "mean_absolute_difference_in_changes_between_members_as_percent_of_their_mean_size": 63.0}}}]}